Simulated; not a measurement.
{"formula": "TaWB3", "space_group": "Cmcm", "property": "plasma frequency and Fermi velocity", "method": {"name": "r²SCAN", "program": "The DFT code and BoltzTraP2 26.3.1", "known_error": "In our tests on 28 metals, its plasma frequencies missed the measured ones by 13% in the median and were mostly too high, most of all in the magnets Fe and FeSn, at 1.7 and 2.6 times the measured."}, "notes": ["BoltzTraP2 interpolated the bands from 927 irreducible k-points. The sums over the Fermi surface are at 300 K, without spin–orbit coupling. The plasma frequency is Drude's, unscreened. All electrons are taken to have one mean free path λ, which isn't calculated. Correlations that make electrons heavier are left out."], "values": {"plasma_frequency_eV": 5.66, "rms_fermi_velocity_1e5_m_per_s": 6.64, "resistivity_times_mean_free_path_1e-16_ohm_m2": 10.8, "lowest_plasma_frequency_eV": 3.81, "highest_plasma_frequency_eV": 6.54, "resistivity_times_mean_free_path_along_best_axis_1e-16_ohm_m2": 8.3, "resistivity_times_mean_free_path_along_worst_axis_1e-16_ohm_m2": 20.3}, "structure": {"cell": {"a": 3.237, "b": 19.171, "c": 3.096}, "sites": [["Ta", "4c", 0, 0.0709, 0.25], ["W", "4c", 0, 0.7984, 0.25], ["B", "4c", 0, 0.3823, 0.25], ["B", "4c", 0, 0.4768, 0.25], ["B", "4c", 0, 0.6701, 0.25]], "relaxed_in": "r²SCAN", "starting_structure": "a guess, made by putting other elements into a structure that a learned potential had relaxed, and scaling its cell"}, "ground_state": {"method": "r²SCAN", "program": "dft", "energy_above_hull_meV_per_atom": 30, "magnetic_order": "none"}, "notes_on_the_results": {"notes": ["The plasma frequency is 6.54 eV along c, 6.23 along a and 3.81 along b, with a root mean square of 5.66. On their own k-mesh, these sums have 0.27 states per eV and atom at the Fermi level.", "The resistivity times λ is 8.30 × 10⁻¹⁶ Ω m² along c, 9.30 along a and 20.3 along b, with a harmonic mean of 10.8."]}, "run_times": {"this_property": ["r²SCAN single point with band energies, 5 runs (10 atoms, 528 k-points): from 6 s (bands at 144 k-points) to 11 s (bands at 927 k-points) on 16 vCPUs (AMD EPYC), summing to 43 s.", "BoltzTraP2, band interpolation and Boltzmann transport, 3 runs (10 atoms): from 7 s (5 bands, 144 irreducible k-points) to 14 s (6 bands, 927 irreducible k-points) on 4 vCPUs (AMD EPYC), summing to 32 s.", "Together these used 14 vCPU-minutes."]}}